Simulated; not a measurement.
{"series": "On fluorinated wurtzite ZnO(10-10), with 11.9 F per nm², one Zn atom takes one THF after another", "what_changes": "their number", "about": "These values are gathered from the members' own records, and the series may have further members that aren't given here. A pair of members is compared in the methods that have both. The methods disagree on it if two put it in opposite orders, each by more than any stated margin, and it's otherwise too close to tell if one is within that margin. Signs are counted likewise. A percentage is null where the mean size is within the margin. Agreement between methods doesn't show that they're right.", "quantities": [{"quantity": "the energy to take up the last ligand, in eV", "methods_and_checks": ["A model of a step in thermal atomic layer etching. Materials and reagents are varied systematically, so this pair needn't be a known or workable etch. Each value is the energy of its equation's right side less the left, so a large positive one is a very unfavourable step. What isn't in square brackets is a gas. Each gas is the one written molecule, though some would condense or form dimers, as those of Al and Ga do strongly. Plane-wave PAW DFT, with no zero-point terms. Learned potentials proposed the structures, r²SCAN+rVV10 converged them, and any other method is a single point on those. RPBE has no dispersion term, so can put a state that dispersion binds, as it does a large adsorbed molecule, far too high. This sort of step hasn't been checked against measurements on surfaces. With two or more ligands on the atom, one search alone can miss a far lower form. "], "members": [{"member": "1", "note": "[surface] + THF → [Zn with 1 THF]. With 1 THF, 1 of the surface's own O has changed site. That state's energy includes this, on which the methods can differ much. THF is tetrahydrofuran. The whole face can rebuild to a lower form.", "r²SCAN+rVV10": -1.45, "HSE06-D3(BJ)": -1.41, "rev-vdW-DF2": -1.32, "RPBE": -0.83, "ωB97M-V": -1.51}, {"member": "2", "note": "[Zn with 1 THF] + THF → [Zn with 2 THF]. With 1 THF, 1 of the surface's own O has changed site. That state's energy includes this, on which the methods can differ much. With 2 THF, 1 of the surface's own O has changed site. That state's energy includes this, on which the methods can differ much. With 2 THF, the Zn atom has moved 4.0 Å from its site, and is already partly removed. THF is tetrahydrofuran. The whole face can rebuild to a lower form.", "r²SCAN+rVV10": -1.23, "HSE06-D3(BJ)": -0.85, "rev-vdW-DF2": -0.68, "RPBE": 0.96, "ωB97M-V": -1.12}], "agreement": {"margin": 0.03, "all methods but RPBE": {"on_each_member's_sign": {"agree": 2, "disagree": 0}, "on_each_pair's_order": {"agree": 1, "disagree": 0}}, "all methods": {"on_each_member's_sign": {"agree": 1, "disagree": 1}, "on_each_pair's_order": {"agree": 1, "disagree": 0}}, "HSE06-D3(BJ) against r²SCAN+rVV10": {"on_each_member's_sign": {"agree": 2, "disagree": 0}, "on_each_pair's_order": {"agree": 1, "disagree": 0}, "mean_difference": 0.21, "mean_absolute_difference_as_percent_of_the_mean_size": 15.7, "mean_absolute_difference_in_changes_between_members_as_percent_of_their_mean_size": 154.5}, "rev-vdW-DF2 against r²SCAN+rVV10": {"on_each_member's_sign": {"agree": 2, "disagree": 0}, "on_each_pair's_order": {"agree": 1, "disagree": 0}, "mean_difference": 0.34, "mean_absolute_difference_as_percent_of_the_mean_size": 25.4, "mean_absolute_difference_in_changes_between_members_as_percent_of_their_mean_size": 190.9}, "ωB97M-V against r²SCAN+rVV10": {"on_each_member's_sign": {"agree": 2, "disagree": 0}, "on_each_pair's_order": {"agree": 1, "disagree": 0}, "mean_difference": 0.025, "mean_absolute_difference_as_percent_of_the_mean_size": 6.3, "mean_absolute_difference_in_changes_between_members_as_percent_of_their_mean_size": 77.3}, "RPBE against r²SCAN+rVV10": {"on_each_member's_sign": {"agree": 1, "disagree": 1}, "on_each_pair's_order": {"agree": 1, "disagree": 0}, "mean_difference": 1.41, "mean_absolute_difference_as_percent_of_the_mean_size": 104.9, "mean_absolute_difference_in_changes_between_members_as_percent_of_their_mean_size": 713.6}}}, {"quantity": "the energy for the atom to leave with its ligands, in eV", "methods_and_checks": ["A model of a step in thermal atomic layer etching. Materials and reagents are varied systematically, so this pair needn't be a known or workable etch. Each value is the energy of its equation's right side less the left, so a large positive one is a very unfavourable step. What isn't in square brackets is a gas. Each gas is the one written molecule, though some would condense or form dimers, as those of Al and Ga do strongly. Plane-wave PAW DFT, with no zero-point terms. Learned potentials proposed the structures, r²SCAN+rVV10 converged them, and any other method is a single point on those. RPBE has no dispersion term, so can put a state that dispersion binds, as it does a large adsorbed molecule, far too high. This sort of step hasn't been checked against measurements on surfaces. With two or more ligands on the atom, one search alone can miss a far lower form. "], "members": [{"member": "1", "note": "[Zn with 1 THF] → [vacancy] + ZnF₂(THF). With 1 THF, 1 of the surface's own O has changed site. That state's energy includes this, on which the methods can differ much. Around the vacancy, 1 of the surface's own O has changed site. That state's energy includes this, on which the methods can differ much. The whole face can rebuild to a lower form.", "r²SCAN+rVV10": 3.31, "HSE06-D3(BJ)": 3.21, "rev-vdW-DF2": 2.81, "RPBE": 1.81, "ωB97M-V": 3.34}, {"member": "2", "note": "[Zn with 2 THF] → [vacancy] + ZnF₂(THF)₂. With 2 THF, 1 of the surface's own O has changed site. That state's energy includes this, on which the methods can differ much. With 2 THF, the Zn atom has moved 4.0 Å from its site, and is already partly removed. Around the vacancy, 1 of the surface's own O has changed site. That state's energy includes this, on which the methods can differ much. The whole face can rebuild to a lower form.", "r²SCAN+rVV10": 3.69, "HSE06-D3(BJ)": 3.35, "rev-vdW-DF2": 2.83, "RPBE": 0.62, "ωB97M-V": 3.65}], "agreement": {"margin": 0.03, "all methods but RPBE": {"on_each_member's_sign": {"agree": 2, "disagree": 0}, "on_each_pair's_order": {"agree": 0, "disagree": 0, "too_close_to_tell": 1}}, "all methods": {"on_each_member's_sign": {"agree": 2, "disagree": 0}, "on_each_pair's_order": {"agree": 0, "disagree": 1}}, "HSE06-D3(BJ) against r²SCAN+rVV10": {"on_each_member's_sign": {"agree": 2, "disagree": 0}, "on_each_pair's_order": {"agree": 1, "disagree": 0}, "mean_difference": -0.22, "mean_absolute_difference_as_percent_of_the_mean_size": 6.3, "mean_absolute_difference_in_changes_between_members_as_percent_of_their_mean_size": 63.2}, "rev-vdW-DF2 against r²SCAN+rVV10": {"on_each_member's_sign": {"agree": 2, "disagree": 0}, "on_each_pair's_order": {"agree": 0, "disagree": 0, "too_close_to_tell": 1}, "mean_difference": -0.68, "mean_absolute_difference_as_percent_of_the_mean_size": 19.4, "mean_absolute_difference_in_changes_between_members_as_percent_of_their_mean_size": 94.7}, "ωB97M-V against r²SCAN+rVV10": {"on_each_member's_sign": {"agree": 2, "disagree": 0}, "on_each_pair's_order": {"agree": 1, "disagree": 0}, "mean_difference": -0.005, "mean_absolute_difference_as_percent_of_the_mean_size": 1.0, "mean_absolute_difference_in_changes_between_members_as_percent_of_their_mean_size": 18.4}, "RPBE against r²SCAN+rVV10": {"on_each_member's_sign": {"agree": 2, "disagree": 0}, "on_each_pair's_order": {"agree": 0, "disagree": 1}, "mean_difference": -2.29, "mean_absolute_difference_as_percent_of_the_mean_size": 65.3, "mean_absolute_difference_in_changes_between_members_as_percent_of_their_mean_size": 413.2}}}, {"quantity": "the energy of the whole removal from this site, in eV", "methods_and_checks": ["A model of a step in thermal atomic layer etching. Materials and reagents are varied systematically, so this pair needn't be a known or workable etch. Each value is the energy of its equation's right side less the left, so a large positive one is a very unfavourable step. What isn't in square brackets is a gas. Each gas is the one written molecule, though some would condense or form dimers, as those of Al and Ga do strongly. Plane-wave PAW DFT, with no zero-point terms. Learned potentials proposed the structures, r²SCAN+rVV10 converged them, and any other method is a single point on those. RPBE has no dispersion term, so can put a state that dispersion binds, as it does a large adsorbed molecule, far too high. This sort of step hasn't been checked against measurements on surfaces. With two or more ligands on the atom, one search alone can miss a far lower form. "], "members": [{"member": "1", "note": "[surface] + THF → [vacancy] + ZnF₂(THF). Around the vacancy, 1 of the surface's own O has changed site. That state's energy includes this, on which the methods can differ much. The whole face can rebuild to a lower form.", "r²SCAN+rVV10": 1.86, "HSE06-D3(BJ)": 1.79, "rev-vdW-DF2": 1.49, "RPBE": 0.97, "ωB97M-V": 1.82}, {"member": "2", "note": "[surface] + 2 THF → [vacancy] + ZnF₂(THF)₂. Around the vacancy, 1 of the surface's own O has changed site. That state's energy includes this, on which the methods can differ much. The whole face can rebuild to a lower form.", "r²SCAN+rVV10": 1.01, "HSE06-D3(BJ)": 1.09, "rev-vdW-DF2": 0.83, "RPBE": 0.74, "ωB97M-V": 1.02}], "agreement": {"margin": 0.03, "all methods but RPBE": {"on_each_member's_sign": {"agree": 2, "disagree": 0}, "on_each_pair's_order": {"agree": 1, "disagree": 0}}, "all methods": {"on_each_member's_sign": {"agree": 2, "disagree": 0}, "on_each_pair's_order": {"agree": 1, "disagree": 0}}, "HSE06-D3(BJ) against r²SCAN+rVV10": {"on_each_member's_sign": {"agree": 2, "disagree": 0}, "on_each_pair's_order": {"agree": 1, "disagree": 0}, "mean_difference": 0.005, "mean_absolute_difference_as_percent_of_the_mean_size": 5.2, "mean_absolute_difference_in_changes_between_members_as_percent_of_their_mean_size": 17.6}, "rev-vdW-DF2 against r²SCAN+rVV10": {"on_each_member's_sign": {"agree": 2, "disagree": 0}, "on_each_pair's_order": {"agree": 1, "disagree": 0}, "mean_difference": -0.275, "mean_absolute_difference_as_percent_of_the_mean_size": 19.2, "mean_absolute_difference_in_changes_between_members_as_percent_of_their_mean_size": 22.4}, "ωB97M-V against r²SCAN+rVV10": {"on_each_member's_sign": {"agree": 2, "disagree": 0}, "on_each_pair's_order": {"agree": 1, "disagree": 0}, "mean_difference": -0.015, "mean_absolute_difference_as_percent_of_the_mean_size": 1.7, "mean_absolute_difference_in_changes_between_members_as_percent_of_their_mean_size": 5.9}, "RPBE against r²SCAN+rVV10": {"on_each_member's_sign": {"agree": 2, "disagree": 0}, "on_each_pair's_order": {"agree": 1, "disagree": 0}, "mean_difference": -0.58, "mean_absolute_difference_as_percent_of_the_mean_size": 40.4, "mean_absolute_difference_in_changes_between_members_as_percent_of_their_mean_size": 72.9}}}]}